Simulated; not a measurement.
{"material": "amorphous Ge₁₈Sb₁₂Se₇₀", "family": "chalcogenide glasses", "design": {"Ge": 18, "As": 0, "Sb": 12, "Si": 0, "Ga": 0, "chalcogens": {"Se": 100}}, "nominal_atomic_percent": {"Ge": 18, "Sb": 12, "Se": 70.0}, "method": "One small cell of this glass, which a learned potential quenched from the melt. r²SCAN-D3 in the DFT code relaxed the atoms without spin, in a cell whose volume the potential had set, and HSE06 was run on the result. A gap lies between a cell's highest filled and lowest empty levels at Γ. The gap without tail states leaves about four orbitals per hundred atoms out of each band. The formation energy is from the elements' crystals, with no correction. The quench is many orders of magnitude faster than any real melt's, and the glass has no hydrogen or pores, so a deposited film may be denser or lighter. This composition may crystallise or unmix when it is really melted. In tests r²SCAN-D3 lowered the potential's resting cells by 20 to 75 meV/atom, so the potential's structures are approximate.", "check_against_measurements": "None of these values has been checked against measurements.", "atoms_in_the_cell": {"Ge": 14, "Sb": 10, "Se": 57}, "shows_crystalline_order": false, "formation_energy_ev_per_atom": -0.144, "relaxation": {"converged": true, "steps": 30, "energy_change_ev": -2.139, "largest_force_left_ev_per_angstrom": 0.047}, "structure_from_the_learned_potential": {"cubic_cell_side_angstrom": 13.69, "positions_angstrom": {"Ge": [[9.037, 6.954, 4.78], [3.356, 0.475, 12.582], [11.076, 13.123, 0.493], [7.174, 10.612, 7.737], [11.517, 7.522, 6.564], [1.476, 7.948, 6.039], [8.579, 12.039, 2.082], [12.572, 6.424, 13.202], [4.597, 8.223, 12.938], [0.849, 12.813, 0.211], [8.011, 4.012, 2.859], [2.009, 10.507, 7.663], [5.591, 4.935, 0.491], [12.045, 1.235, 6.325]], "Sb": [[1.742, 3.656, 5.43], [5.901, 2.561, 11.671], [9.657, 1.247, 3.883], [7.192, 9.37, 11.261], [9.942, 6.895, 11.334], [0.896, 0.029, 8.845], [2.061, 5.97, 0.597], [5.92, 10.152, 4.09], [8.133, 2.324, 8.789], [5.221, 2.85, 6.556]], "Se": [[2.75, 1.967, 3.672], [8.308, 3.19, 5.048], [2.693, 11.89, 12.751], [0.256, 13.5, 6.323], [6.421, 0.791, 7.602], [10.716, 10.934, 7.638], [8.688, 8.293, 13.085], [0.604, 10.118, 5.772], [7.873, 9.804, 2.406], [8.949, 11.597, 9.038], [5.604, 7.306, 10.999], [13.057, 7.356, 1.666], [7.478, 4.374, 12.951], [12.214, 0.73, 9.709], [3.882, 1.134, 10.407], [0.911, 12.386, 2.568], [3.732, 4.322, 12.881], [10.893, 12.342, 2.796], [5.303, 7.168, 1.275], [4.571, 11.982, 2.714], [9.489, 2.618, 1.517], [12.57, 5.342, 2.815], [7.387, 11.626, 5.635], [2.595, 7.26, 4.056], [8.865, 12.579, 13.464], [7.522, 8.251, 7.817], [10.045, 5.658, 6.487], [2.866, 2.76, 7.657], [1.286, 1.404, 13.399], [11.764, 1.659, 0.376], [5.309, 0.932, 0.098], [2.944, 8.332, 7.863], [11.422, 8.862, 8.531], [3.793, 12.064, 7.272], [7.967, 1.075, 11.034], [8.75, 6.238, 2.536], [12.053, 2.509, 4.378], [12.608, 11.818, 12.937], [12.024, 2.592, 8.291], [5.578, 10.397, 12.984], [2.587, 10.724, 2.574], [0.697, 11.203, 9.493], [0.773, 4.062, 2.368], [10.604, 5.151, 13.13], [6.849, 7.517, 5.65], [4.504, 0.997, 4.804], [13.584, 6.297, 6.627], [6.382, 4.123, 9.391], [10.033, 0.012, 6.269], [2.266, 8.287, 12.842], [12.174, 8.188, 11.713], [7.306, 0.027, 3.123], [5.213, 11.179, 8.978], [10.67, 8.695, 4.695], [3.658, 5.419, 5.122], [0.53, 4.958, 12.464], [5.688, 3.705, 2.514]]}}, "structure_relaxed_by_dft": {"cubic_cell_side_angstrom": 13.69, "positions_angstrom": {"Ge": [[8.929, 6.851, 5.135], [3.837, 0.464, 12.466], [11.207, 13.213, 0.58], [6.386, 10.258, 7.335], [11.022, 7.701, 7.128], [0.912, 8.252, 6.288], [8.632, 11.952, 1.923], [12.872, 6.449, 0.097], [4.923, 8.148, 12.393], [1.242, 13.002, 0.155], [8.534, 4.069, 2.909], [1.41, 10.8, 7.806], [6.132, 4.947, 0.141], [11.928, 1.443, 6.613]], "Sb": [[1.292, 3.812, 6.161], [6.411, 2.276, 11.127], [9.562, 0.953, 4.097], [7.498, 8.517, 10.428], [10.559, 6.641, 11.464], [0.749, 0.363, 9.403], [2.772, 6.112, 0.623], [5.752, 9.912, 3.526], [8.343, 2.162, 8.089], [5.193, 3.09, 6.486]], "Se": [[1.931, 2.099, 4.16], [8.261, 3.12, 5.021], [2.974, 11.939, 12.618], [0.332, 0.339, 6.832], [6.31, 0.833, 7.099], [10.272, 11.019, 8.277], [8.895, 8.205, 12.563], [0.004, 10.401, 5.897], [7.974, 9.707, 2.172], [8.014, 11.296, 8.865], [5.523, 6.764, 10.609], [13.659, 7.197, 2.227], [7.84, 4.183, 12.42], [12.032, 1.232, 10.09], [4.216, 1.058, 10.226], [1.18, 12.386, 2.482], [4.065, 4.316, 12.917], [10.93, 12.182, 2.733], [5.852, 7.233, 0.758], [4.671, 11.744, 2.077], [9.272, 2.227, 1.413], [13.304, 5.027, 3.137], [6.726, 11.466, 5.371], [2.407, 7.496, 4.591], [9.162, 12.496, 13.334], [6.056, 7.842, 7.251], [9.58, 5.794, 7.157], [2.961, 2.974, 7.888], [1.951, 1.552, 13.475], [11.523, 1.895, 0.678], [5.912, 1.025, 13.433], [2.112, 8.597, 8.29], [11.138, 8.989, 9.126], [3.264, 12.202, 7.23], [8.508, 1.004, 10.428], [9.658, 6.14, 2.97], [12.025, 2.289, 4.446], [12.87, 12.368, 12.808], [11.904, 2.952, 8.503], [6.009, 10.177, 11.809], [2.577, 10.56, 2.174], [0.225, 11.532, 9.709], [1.228, 3.6, 2.143], [10.847, 5.268, 13.684], [6.564, 7.121, 5.076], [4.157, 1.526, 4.456], [12.997, 6.527, 6.577], [6.501, 3.945, 9.007], [10.016, 0.035, 6.734], [2.61, 8.201, 12.708], [12.672, 8.053, 12.092], [7.187, 13.471, 2.932], [4.681, 11.187, 8.813], [10.061, 8.926, 5.348], [3.082, 5.699, 5.957], [0.767, 4.815, 13.168], [6.265, 3.958, 2.297]]}}, "run_times": ["a learned potential's quench at 0.5 K/ps in LAMMPS, 4 melts to a run, 4 runs (400 atoms): 5,717 to 5,793 s each on 4 vCPUs (AMD EPYC).", "a learned potential's quench of 6 small cells in LAMMPS (80 atoms): 212 s on 4 vCPUs (AMD EPYC).", "r²SCAN-D3 relaxation, 6 runs (80 to 83 atoms): 244 to 611 s each on 16 vCPUs (AMD EPYC, Intel Xeon).", "r²SCAN-D3 single point, 6 runs (80 to 83 atoms): 11 to 27 s each on 16 vCPUs (AMD EPYC, Intel Xeon).", "HSE06 single point, 6 runs (80 to 83 atoms): 34 to 120 s each on 16 vCPUs (AMD EPYC, Intel Xeon)."]}